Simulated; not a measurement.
{"material": "amorphous Ge₃₄Te₆₆", "family": "chalcogenide glasses", "design": {"Ge": 34, "As": 0, "Sb": 0, "Si": 0, "Ga": 0, "chalcogens": {"Te": 100}}, "nominal_atomic_percent": {"Ge": 34, "Te": 66.0}, "method": "One small cell of this glass, which a learned potential quenched from the melt. r²SCAN-D3 in the DFT code relaxed the atoms without spin, in a cell whose volume the potential had set, and HSE06 was run on the result. A gap lies between a cell's highest filled and lowest empty levels at Γ. The gap without tail states leaves about four orbitals per hundred atoms out of each band. The formation energy is from the elements' crystals, with no correction. The quench is many orders of magnitude faster than any real melt's, and the glass has no hydrogen or pores, so a deposited film may be denser or lighter. This composition may crystallise or unmix when it is really melted. In tests r²SCAN-D3 lowered the potential's resting cells by 20 to 75 meV/atom, so the potential's structures are approximate.", "check_against_measurements": "None of these values has been checked against measurements.", "atoms_in_the_cell": {"Ge": 27, "Te": 52}, "shows_crystalline_order": false, "formation_energy_ev_per_atom": 0.051, "r2scan_gap_ev": 0.381, "r2scan_gap_without_tail_states_ev": 0.897, "hse06_gap_ev": 0.647, "hse06_gap_without_tail_states_ev": 1.228, "relaxation": {"converged": true, "steps": 11, "energy_change_ev": -2.299, "largest_force_left_ev_per_angstrom": 0.04}, "structure_from_the_learned_potential": {"cubic_cell_side_angstrom": 13.908, "positions_angstrom": {"Ge": [[4.015, 13.543, 5.147], [13.064, 7.585, 12.684], [12.301, 10.355, 1.375], [10.894, 11.974, 7.975], [2.403, 7.035, 1.199], [2.154, 11.97, 4.759], [8.235, 7.584, 7.632], [5.926, 13.893, 1.653], [13.432, 13.215, 1.591], [3.0, 1.332, 9.049], [5.237, 3.996, 1.014], [10.676, 7.912, 7.117], [3.518, 4.159, 7.335], [9.253, 1.583, 0.487], [4.146, 10.505, 7.758], [9.761, 1.06, 10.767], [3.53, 0.608, 1.395], [6.419, 9.436, 11.023], [2.607, 10.735, 2.677], [9.325, 8.481, 0.382], [7.796, 4.006, 6.574], [11.448, 4.483, 5.481], [12.085, 2.838, 2.044], [10.247, 11.442, 12.335], [4.607, 7.94, 7.628], [3.122, 8.385, 11.173], [1.616, 5.04, 11.135]], "Te": [[10.662, 0.753, 2.776], [0.593, 12.239, 9.865], [4.428, 3.455, 9.704], [9.597, 11.009, 1.173], [6.828, 5.486, 13.429], [13.263, 4.55, 3.635], [12.816, 10.458, 12.574], [2.504, 6.534, 6.937], [5.918, 0.119, 11.358], [7.985, 5.287, 8.882], [6.839, 12.524, 13.478], [9.971, 12.047, 5.537], [5.386, 3.638, 5.557], [0.762, 5.474, 13.744], [1.731, 0.475, 11.206], [7.436, 9.926, 8.566], [8.668, 1.544, 6.698], [6.418, 7.558, 5.758], [11.336, 1.89, 5.99], [10.395, 4.023, 0.506], [12.209, 10.69, 4.611], [6.204, 12.493, 3.937], [3.005, 1.658, 3.764], [12.959, 3.853, 11.209], [3.745, 10.841, 10.421], [3.607, 2.524, 13.481], [9.112, 8.427, 11.687], [0.055, 13.461, 4.269], [12.227, 5.846, 7.548], [2.081, 12.356, 0.612], [0.817, 7.545, 10.221], [5.173, 7.025, 10.145], [7.639, 2.313, 11.699], [5.135, 10.152, 2.659], [0.096, 1.816, 0.657], [11.29, 0.136, 12.658], [11.643, 7.56, 1.239], [6.985, 2.341, 2.273], [3.849, 8.634, 13.672], [7.409, 7.207, 1.586], [11.883, 9.665, 8.655], [1.671, 10.395, 6.736], [1.474, 2.471, 7.245], [8.927, 12.797, 9.531], [4.674, 13.577, 7.717], [10.755, 8.246, 4.53], [11.113, 2.784, 9.342], [11.2, 6.204, 11.369], [12.904, 13.668, 8.114], [3.857, 5.479, 2.707], [9.112, 5.241, 4.634], [1.024, 8.643, 2.792]]}}, "structure_relaxed_by_dft": {"cubic_cell_side_angstrom": 13.908, "positions_angstrom": {"Ge": [[3.684, 13.687, 5.27], [13.217, 7.971, 12.76], [12.212, 10.476, 1.255], [10.956, 11.677, 7.965], [2.714, 7.293, 1.036], [1.852, 12.048, 4.95], [8.238, 7.438, 7.54], [5.914, 0.212, 1.648], [13.137, 13.371, 1.705], [3.006, 1.301, 8.962], [5.192, 4.114, 1.131], [10.672, 7.686, 6.995], [3.451, 4.024, 7.204], [9.345, 1.529, 0.183], [4.374, 10.269, 7.388], [10.269, 0.91, 10.429], [3.541, 0.757, 1.429], [6.56, 9.187, 11.069], [2.59, 11.023, 2.829], [9.219, 8.484, 0.494], [7.476, 3.971, 6.567], [11.204, 4.214, 5.621], [11.934, 2.798, 2.012], [9.974, 11.657, 12.43], [4.502, 7.755, 7.631], [3.289, 8.581, 11.023], [1.711, 5.326, 11.182]], "Te": [[10.681, 0.639, 2.787], [1.252, 12.009, 9.124], [4.4, 3.399, 9.582], [9.447, 10.93, 1.466], [6.594, 5.632, 13.435], [13.103, 4.135, 3.909], [12.516, 10.629, 12.364], [2.417, 6.353, 6.869], [6.17, 0.284, 11.513], [7.999, 5.181, 8.863], [7.17, 12.702, 13.63], [9.866, 11.687, 5.581], [5.191, 3.422, 5.348], [1.052, 5.644, 13.861], [1.762, 0.308, 10.971], [7.468, 9.722, 8.581], [8.072, 1.418, 6.724], [6.34, 7.275, 5.775], [10.798, 1.752, 6.584], [10.316, 4.066, 0.508], [12.134, 10.496, 4.598], [5.977, 12.774, 4.013], [2.68, 1.7, 3.733], [13.128, 4.2, 11.491], [4.011, 10.887, 10.034], [3.615, 2.662, 13.544], [9.13, 8.559, 11.779], [13.594, 13.399, 4.414], [12.263, 5.646, 7.55], [2.249, 12.506, 0.645], [0.949, 7.847, 10.276], [5.172, 6.896, 10.159], [8.118, 2.25, 11.362], [5.071, 10.29, 3.199], [0.189, 1.905, 0.909], [11.385, 0.195, 12.708], [11.625, 7.688, 1.197], [6.967, 2.504, 2.306], [3.932, 9.09, 13.508], [7.183, 7.3, 1.657], [11.747, 9.32, 8.712], [1.61, 10.119, 6.674], [1.47, 2.251, 7.055], [9.072, 12.565, 9.576], [4.834, 13.796, 7.631], [11.011, 7.895, 4.435], [11.607, 2.967, 9.278], [11.38, 6.441, 11.444], [12.882, 13.389, 8.209], [4.029, 5.845, 2.807], [8.959, 5.103, 4.703], [1.268, 8.794, 2.693]]}}, "run_times": ["a learned potential's quench at 0.5 K/ps in LAMMPS, 4 melts to a run, 4 runs (400 atoms): 4,054 to 4,507 s each on 4 vCPUs (Intel Xeon).", "a learned potential's quench of 6 small cells in LAMMPS (80 atoms): 219 s on 4 vCPUs (AMD EPYC).", "r²SCAN-D3 relaxation, 6 runs (79 to 80 atoms): 255 to 1,025 s each on 16 vCPUs (AMD EPYC, Intel Xeon).", "r²SCAN-D3 single point, 6 runs (79 to 80 atoms): 9 to 16 s each on 16 vCPUs (AMD EPYC, Intel Xeon).", "HSE06 single point, 6 runs (79 to 80 atoms): 25 to 80 s each on 16 vCPUs (AMD EPYC, Intel Xeon)."]}